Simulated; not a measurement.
{"formula": "CrRh4Ga3", "space_group": "R-3m", "property": "altermagnetism and spin splitting", "method": {"name": "r²SCAN", "program": "dft", "known_error": "Its classing of a given order agreed with a second analysis for all 137 antiferromagnets in our tests, so it is as sure as the calculated order and structure."}, "notes": ["The remaining notes are on the crystal's structure and ground state.", "r²SCAN can give a metal moments that are too large, or that the real one lacks, and can choose the wrong order."], "caution": "The crystal's structure or ground state is in some doubt; see the notes after the results.", "values": {"is_altermagnet": false, "largest_spin_moment_within_a_sphere_μB": 3.1}, "structure": {"cell": {"a": 4.261, "c": 20.767}, "sites": [["Cr", "3a", 0, 0, 0], ["Rh", "6c", 0, 0, 0.1268], ["Rh", "6c", 0, 0, 0.3782], ["Ga", "3b", 0, 0, 0.5], ["Ga", "6c", 0, 0, 0.2543]], "relaxed_in": "r²SCAN", "starting_structure": "a guess, made by putting other elements into another crystal's structure, and relaxing or resizing it with learned potentials"}, "ground_state": {"method": "r²SCAN", "program": "dft", "energy_above_hull_meV_per_atom": 0, "magnetic_order": "antiferromagnetic"}, "notes_on_the_results": {"notes": ["In the calculated order, spins are opposed in 2/3 of the Cr–Cr pairs at 4.26 Å. The real crystal's pattern can be another.", "It isn't an altermagnet, since a translation takes one spin's atoms to the other's, which makes the two spins' bands the same at every k-point. None of the orders that were searched is one.", "The remaining notes are on the crystal's structure and ground state.", "In its magnetic order, a distortion strains the crystal by up to 0.2%, which is averaged out in the structure that is given."]}}